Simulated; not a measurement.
{"material": "C2/c ZnSiO₃(100) on Ibam SiS₂(100)", "family": "junctions of semiconductors and insulators", "design": {"substrate": "SiS2", "film": "ZnSiO3", "fit": 1}, "method": "One abrupt interface between two stoichiometric slabs in vacuum, at 0 K, with the film strained to the substrate. Indices are on the axes of each space group's standard setting. Each crystal was relaxed beforehand in r²SCAN+rVV10 in VASP. The learned potential PET-MAD ranked its faces and endings, and with D3 chose the arrangement, and but for magnetic metals and some other magnets set the film's thinning and inner displacements and each slab's far face, which DFT holds as they are. r²SCAN+rVV10 in our DFT code (PAW, 480 eV, dipole correction) relaxed up to 6 Å on each side of the interface, and the same atoms of each slab alone, for up to three pairs of endings. The values are those of the pair with the highest work of separation less the cost of its two cuts, which is the potential's less what the bare slabs gain in DFT. Band edges are those of the unstrained bulk crystals in HSE06, plus any spin–orbit shift from r²SCAN in VASP, lined up by the atoms' potentials in each slab's middle, and followed to the interface along any field there.", "check_against_measurements": {"summary": "The valence offsets were compared with published measurements on 103 pairs, whatever face was measured, and the conduction offsets on 40, many of them derived from measured gaps. They were 0.91 and 0.93 eV off (root mean square). Half of the valence offsets were within 0.38 eV, but 19 missed by over 1 eV, and the worst by 3.9 eV. Sorted afterwards, those with a face that is said to be made neutral by a partly filled plane, or with a warning of a field, did no better than predicting no change, and those with a gap of over 6 eV were about 1.2 eV off. The work and the dipole are unchecked. About a fifth of the library was added after this comparison: most of its magnets, ordered alloys and semimetals, every crystal of over 24 atoms, and those with Pr, Nd or a noble gas.", "properties": {"valence offset": {"bar": "missed, with a mean error in a change of 0.92 eV, against a bar of 0.35 and 1.76 for predicting no change", "least_change_taken_as_resolved": "0.95 eV"}, "conduction offset": {"bar": "missed, with a mean error in a change of 0.70 eV, against a bar of 0.35 and 1.42 for predicting no change", "least_change_taken_as_resolved": "0.95 eV"}}}, "known_limit": "Our DFT code often warns that a k-mesh, which is shifted off Γ, lacks the crystal's symmetry. For 107 bulk crystals with that warning, the HSE06 gaps were within 0.1 eV of VASP's. Its effect on the slabs is untested.", "warnings": ["Nothing tests how far the two crystals would react in time, or whether this interface could be grown. Other faces, endings or oxygen contents can give very different values."], "caution": "Some of these results are doubtful; see the notes after them.", "substrate": {"formula": "SiS2", "space_group": "Ibam", "lattice_lengths_A": [5.58, 9.494, 5.525], "face": "(100)", "cells_in_the_ending": 1, "outer_planes_before_relaxing": "S₂, Si₂ at 1.2 Å, S₂ at 2.3 Å, S₂ at 2.8 Å", "on_the_relaxed_bare_face": "each element's outermost atom lies at a depth of 0.0 Å for S and 1.2 Å for Si", "hse06_gap_eV": 3.88, "r2scan_rvv10_gap_without_spin_orbit_coupling_eV": 3.13, "spin_orbit_coupling_included": false, "bare_ionisation_energy_eV": 6.87, "bare_electron_affinity_eV": 3.0}, "film": {"formula": "ZnSiO3", "space_group": "C2/c", "lattice_lengths_A": [9.714, 9.108, 5.284], "face": "(100)", "cells_in_the_ending": 1, "outer_planes_before_relaxing": "Zn₂, O₆ at 1.2 Å, Si₂ at 1.8 Å, Si₂ at 2.8 Å (the cut goes through a plane of Zn₄, and leaves it partly filled, with Zn₂)", "on_the_relaxed_bare_face": "each element's outermost atom lies at a depth of 0.0 Å for Zn, 0.0 Å for O and 0.8 Å for Si", "note": "The lattice lengths are the unstrained crystal's, and the bare levels the strained film's.", "hse06_gap_eV": 5.55, "r2scan_rvv10_gap_without_spin_orbit_coupling_eV": 4.15, "spin_orbit_coupling_included": true, "bare_ionisation_energy_eV": 8.12, "bare_electron_affinity_eV": 2.57}, "fit": "1 cell of ZnSiO₃(100) on 1 of SiS₂(100), with [001] along [001], in 52.4 Å² and 122 atoms; the film is strained by +4.6% and +4.2% in the plane and −3.1% along its normal", "values": {"valence_offset_eV": 0.09, "conduction_offset_eV": 1.76, "work_of_separation_J_per_m2": 0.29, "shortest_distance_across_A": 2.4, "interface_dipole_eV": 1.34, "alignment": "between types I and II, as the two valence edges are nearly level"}, "standard_errors": {}, "definitions": {"valence_offset_eV": "The film's valence edge less the substrate's.", "conduction_offset_eV": "The film's conduction edge less the substrate's.", "work_of_separation_J_per_m2": "The energy to part the interface into two relaxed slabs, with the film still strained.", "shortest_distance_across_A": "The shortest distance between an atom of the substrate and one of the film.", "interface_dipole_eV": "How far joining raises the film's levels against the substrate's, from where a common vacuum level puts them."}, "search": ["the learned potential PET-MAD, with D3's dispersion, relaxed 32 placings, and has a work of separation of 0.33 J/m² for this one", "SiS₂ ends, before relaxing and in one cell of its face, in S₂, Si₂ at 1.2 Å, S₂ at 2.3 Å, S₂ at 2.8 Å", "ZnSiO₃ ends, before relaxing and in one cell of its face, in Zn₂, O₆ at 1.2 Å, Si₂ at 1.8 Å, Si₂ at 2.8 Å (the cut goes through a plane of Zn₄, and leaves it partly filled, with Zn₂)"], "other_endings": [], "bonding": "shortest distance across 2.40 Å (Zn–S, the film's atom first); contacts within 1.17 times their covalent radii and 0.7 Å of both atoms' shortest: Zn–S 1.9 per nm² at 2.40 Å", "structure": {"cell_A": [[5.525, 0.0, 0.0], [0.0, 9.494, 0.0], [0.0, 0.0, 51.2]], "symbols": "S S Si Si S S S S Si Si S S S S Si Si S S S S Si Si S S S S Si Si S S S S Si Si S S S S Si Si S S Zn Zn O O O O O O Si Si Si Si O O O O O O Zn Zn Zn Zn O O O O O O Si Si Si Si O O O O O O Zn Zn Zn Zn O O O O O O Si Si Si Si O O O O O O Zn Zn Zn Zn O O O O O O Si Si Si Si O O O O O O Zn Zn", "substrate_atoms": 42, "positions_from_the_learned_potential_A": [[2.78, 8.35, 6.75], [0.02, 1.13, 6.76], [1.4, 9.48, 7.92], [4.16, 9.48, 7.92], [2.78, 1.13, 9.08], [0.02, 8.33, 9.07], [0.01, 3.62, 9.62], [2.77, 5.87, 9.63], [4.15, 4.74, 10.79], [1.39, 4.74, 10.8], [0.01, 5.87, 11.96], [2.77, 3.61, 11.96], [2.76, 8.37, 12.42], [-0.0, 1.13, 12.42], [1.38, 0.0, 13.59], [4.14, 0.0, 13.59], [2.76, 1.13, 14.76], [-0.0, 8.37, 14.76], [-0.0, 3.62, 15.21], [2.76, 5.88, 15.21], [4.14, 4.75, 16.38], [1.38, 4.75, 16.38], [-0.0, 5.88, 17.55], [2.76, 3.62, 17.55], [2.76, 8.37, 18.0], [-0.0, 1.13, 18.0], [1.38, 0.0, 19.17], [4.14, 0.0, 19.17], [2.76, 1.13, 20.34], [-0.0, 8.37, 20.34], [5.48, 3.58, 20.82], [2.72, 5.86, 20.84], [4.1, 4.72, 21.98], [1.33, 4.72, 21.98], [5.48, 5.84, 23.16], [2.71, 3.6, 23.17], [2.71, 8.65, 23.57], [5.45, 1.44, 23.97], [1.35, 0.14, 24.88], [4.04, 0.14, 24.91], [2.69, 1.03, 26.26], [5.47, 8.23, 25.75], [1.13, 6.41, 44.45], [5.51, 8.84, 44.42], [1.96, 4.86, 44.4], [4.34, 0.64, 44.29], [4.82, 6.94, 44.09], [1.76, 8.25, 44.09], [0.18, 2.91, 44.0], [2.91, 2.61, 43.94], [1.63, 3.53, 43.59], [4.37, 2.05, 43.56], [4.67, 6.82, 42.47], [1.91, 8.33, 42.44], [0.64, 7.37, 41.94], [3.39, 7.78, 42.06], [1.61, 3.68, 41.94], [4.43, 2.01, 41.9], [4.38, 5.37, 41.83], [1.63, 0.3, 41.82], [2.81, 1.68, 40.8], [0.03, 3.99, 40.82], [2.78, 4.88, 40.85], [0.04, 0.78, 40.82], [4.01, 0.3, 39.78], [1.25, 5.36, 39.78], [1.15, 2.02, 39.73], [3.92, 3.64, 39.72], [2.23, 7.77, 39.54], [4.99, 7.38, 39.54], [3.72, 8.35, 39.1], [0.95, 6.81, 39.1], [1.11, 2.06, 38.09], [3.87, 3.6, 38.09], [2.59, 2.64, 37.66], [5.35, 3.02, 37.66], [3.67, 8.38, 37.47], [0.91, 6.77, 37.47], [0.81, 0.61, 37.41], [3.58, 5.05, 37.41], [4.7, 6.5, 36.4], [1.94, 8.65, 36.4], [4.7, 0.25, 36.4], [1.94, 5.41, 36.4], [0.31, 5.04, 35.39], [3.07, 0.61, 35.39], [2.98, 6.77, 35.33], [0.21, 8.38, 35.33], [4.05, 3.02, 35.14], [1.29, 2.63, 35.14], [0.01, 3.6, 34.71], [2.77, 2.06, 34.71], [2.93, 6.8, 33.7], [0.17, 8.35, 33.7], [4.41, 7.38, 33.26], [1.65, 7.77, 33.27], [5.52, 3.66, 33.09], [2.74, 2.0, 33.08], [2.7, 5.36, 33.0], [5.43, 0.3, 33.02], [1.1, 1.66, 32.01], [3.91, 3.97, 31.91], [1.14, 4.88, 31.97], [3.87, 0.76, 31.95], [2.28, 0.31, 30.95], [5.06, 5.37, 30.98], [4.99, 2.14, 30.98], [2.26, 3.69, 30.82], [0.58, 7.75, 30.83], [3.34, 7.41, 30.68], [2.04, 8.35, 30.29], [4.82, 6.82, 30.32], [5.0, 2.02, 29.33], [2.26, 3.49, 29.18], [0.94, 2.56, 28.83], [3.72, 2.86, 28.8], [1.89, 8.21, 28.66], [5.0, 6.81, 28.69], [4.73, 0.52, 28.89], [2.21, 4.8, 28.27], [0.02, 8.64, 28.1], [1.35, 6.33, 28.4]], "relaxed_positions_A": [[2.78, 8.35, 6.75], [0.02, 1.13, 6.76], [1.4, 9.48, 7.92], [4.16, 9.48, 7.92], [2.78, 1.13, 9.08], [0.02, 8.33, 9.07], [0.01, 3.62, 9.62], [2.77, 5.87, 9.63], [4.15, 4.74, 10.79], [1.39, 4.74, 10.8], [0.01, 5.87, 11.96], [2.77, 3.61, 11.96], [2.76, 8.37, 12.42], [0.0, 1.13, 12.42], [1.38, 0.0, 13.59], [4.14, 0.0, 13.59], [2.76, 1.13, 14.76], [0.0, 8.37, 14.76], [0.0, 3.62, 15.21], [2.76, 5.88, 15.21], [4.14, 4.75, 16.38], [1.38, 4.75, 16.38], [0.0, 5.88, 17.55], [2.76, 3.62, 17.55], [2.76, 8.37, 18.0], [0.0, 1.13, 18.0], [1.38, 0.0, 19.17], [4.14, 0.0, 19.17], [2.76, 1.13, 20.34], [0.0, 8.37, 20.34], [5.48, 3.57, 20.81], [2.72, 5.85, 20.82], [4.1, 4.71, 21.98], [1.34, 4.71, 21.98], [5.48, 5.84, 23.14], [2.72, 3.6, 23.17], [2.71, 8.67, 23.57], [5.46, 1.45, 23.98], [1.36, 0.15, 24.89], [4.05, 0.15, 24.91], [2.7, 1.04, 26.27], [5.48, 8.23, 25.75], [1.13, 6.4, 44.44], [5.51, 8.83, 44.42], [1.96, 4.86, 44.39], [4.34, 0.63, 44.28], [4.82, 6.93, 44.09], [1.76, 8.25, 44.08], [0.17, 2.9, 44.0], [2.91, 2.61, 43.93], [1.63, 3.53, 43.58], [4.37, 2.05, 43.55], [4.66, 6.81, 42.46], [1.91, 8.32, 42.44], [0.64, 7.36, 41.94], [3.39, 7.77, 42.05], [1.61, 3.67, 41.93], [4.42, 2.0, 41.9], [4.38, 5.36, 41.82], [1.63, 0.29, 41.82], [2.81, 1.67, 40.79], [0.03, 3.98, 40.81], [2.78, 4.87, 40.85], [0.04, 0.77, 40.82], [4.01, 0.29, 39.78], [1.24, 5.35, 39.77], [1.15, 2.01, 39.72], [3.91, 3.63, 39.72], [2.23, 7.76, 39.53], [4.99, 7.37, 39.53], [3.71, 8.34, 39.1], [0.95, 6.8, 39.1], [1.11, 2.05, 38.08], [3.87, 3.59, 38.08], [2.59, 2.63, 37.65], [5.35, 3.01, 37.65], [3.67, 8.38, 37.46], [0.91, 6.76, 37.46], [0.81, 0.6, 37.41], [3.58, 5.04, 37.41], [4.7, 6.49, 36.39], [1.94, 8.64, 36.4], [4.7, 0.24, 36.39], [1.94, 5.4, 36.4], [0.31, 5.04, 35.38], [3.07, 0.6, 35.38], [2.98, 6.76, 35.33], [0.21, 8.37, 35.33], [4.05, 3.02, 35.14], [1.29, 2.63, 35.14], [0.01, 3.59, 34.71], [2.77, 2.05, 34.71], [2.93, 6.8, 33.69], [0.17, 8.34, 33.69], [4.41, 7.38, 33.26], [1.65, 7.76, 33.26], [5.52, 3.65, 33.08], [2.74, 2.01, 33.07], [2.7, 5.35, 32.99], [5.44, 0.29, 33.0], [1.1, 1.66, 32.01], [3.89, 3.96, 31.93], [1.13, 4.87, 31.98], [3.87, 0.76, 31.96], [2.28, 0.31, 30.94], [5.07, 5.36, 30.97], [4.99, 2.12, 30.97], [2.25, 3.68, 30.82], [0.58, 7.75, 30.82], [3.33, 7.4, 30.67], [2.04, 8.35, 30.29], [4.82, 6.81, 30.32], [5.0, 2.02, 29.33], [2.26, 3.48, 29.18], [0.93, 2.57, 28.81], [3.7, 2.84, 28.79], [1.89, 8.2, 28.65], [5.01, 6.8, 28.68], [4.72, 0.53, 28.85], [2.23, 4.8, 28.28], [0.03, 8.62, 28.11], [1.35, 6.31, 28.43]], "largest_force_eV_per_A": 0.042}, "notes_on_the_results": {"warnings": ["ZnSiO₃'s bare levels, and so the dipole, are those of its partly filled plane, and may be far from a real surface's. So may the line-up, where the crystals hardly bond.", "The joined cell has rearranged, moving an atom of Zn in ZnSiO₃ by 1.8 Å, and another search could end elsewhere.", "Alone, the slab of ZnSiO₃ has rearranged, moving an atom of Zn by 1.7 Å, much as in the joined cell. Its bare levels are that slab's, and the work is measured against it."]}, "run_times": ["structure search with the learned potential PET-MAD and D3 (122 atoms): 403 s on 16 vCPUs (AMD EPYC).", "r²SCAN+rVV10 potentials and edges of a bulk crystal in our DFT code, 2 runs (6 to 20 atoms): 4 to 7 s each on 16 vCPUs (AMD EPYC).", "HSE06 band edges of a bulk crystal in our DFT code, 2 runs (6 to 20 atoms): 7 to 13 s each on 16 vCPUs (AMD EPYC).", "r²SCAN+rVV10 relaxation of a slab in our DFT code, 3 runs (42 to 122 atoms): 35 to 194 s each on 16 vCPUs (Intel Xeon).", "r²SCAN+rVV10 single point of a slab in our DFT code, 3 runs (42 to 122 atoms): 12 to 89 s each on 16 vCPUs (AMD EPYC, Intel Xeon)."]}